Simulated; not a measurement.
{"material": "Aea2 Si₂CN₄(100) on R-3m RbErO₂(10-14)", "family": "junctions of semiconductors and insulators", "design": {"substrate": "RbErO2", "film": "Si2CN4", "fit": 1}, "method": "One abrupt interface between two stoichiometric slabs in vacuum, at 0 K, with the film strained to the substrate. Indices are on the axes of each space group's standard setting. Each crystal was relaxed beforehand in r²SCAN+rVV10 in VASP. The learned potential PET-MAD ranked its faces and endings, and with D3 chose the arrangement, and but for magnetic metals and some other magnets set the film's thinning and inner displacements and each slab's far face, which DFT holds as they are. r²SCAN+rVV10 in our DFT code (PAW, 480 eV, dipole correction) relaxed up to 6 Å on each side of the interface, and the same atoms of each slab alone, for up to three pairs of endings. The values are those of the pair with the highest work of separation less the cost of its two cuts, which is the potential's less what the bare slabs gain in DFT. Band edges are those of the unstrained bulk crystals in HSE06, plus any spin–orbit shift from r²SCAN in VASP, lined up by the atoms' potentials in each slab's middle, and followed to the interface along any field there.", "check_against_measurements": {"summary": "The valence offsets were compared with published measurements on 103 pairs, whatever face was measured, and the conduction offsets on 40, many of them derived from measured gaps. They were 0.91 and 0.93 eV off (root mean square). Half of the valence offsets were within 0.38 eV, but 19 missed by over 1 eV, and the worst by 3.9 eV. Sorted afterwards, those with a face that is said to be made neutral by a partly filled plane, or with a warning of a field, did no better than predicting no change, and those with a gap of over 6 eV were about 1.2 eV off. The work and the dipole are unchecked. About a fifth of the library was added after this comparison: most of its magnets, ordered alloys and semimetals, every crystal of over 24 atoms, and those with Pr, Nd or a noble gas.", "properties": {"valence offset": {"bar": "missed, with a mean error in a change of 0.92 eV, against a bar of 0.35 and 1.76 for predicting no change", "least_change_taken_as_resolved": "0.95 eV"}, "conduction offset": {"bar": "missed, with a mean error in a change of 0.70 eV, against a bar of 0.35 and 1.42 for predicting no change", "least_change_taken_as_resolved": "0.95 eV"}}}, "known_limit": "Where our DFT code holds a lanthanide's 4f shell in the core, it uses pslibrary's PAW files with an added f projector. That projector was set by agreement with VASP, so a repeat in VASP isn't wholly independent. Our DFT code often warns that a k-mesh, which is shifted off Γ, lacks the crystal's symmetry. For 107 bulk crystals with that warning, the HSE06 gaps were within 0.1 eV of VASP's. Its effect on the slabs is untested.", "warnings": ["The 4f electrons of Er are held in the core, as for a trivalent atom, by pslibrary's PAW files with an added f projector that was set by agreement with VASP.", "Nothing tests how far the two crystals would react in time, or whether this interface could be grown. Other faces, endings or oxygen contents can give very different values."], "caution": "Some of these results are doubtful; see the notes after them.", "substrate": {"formula": "RbErO2", "space_group": "R-3m", "lattice_lengths_A": [3.425, 3.425, 19.4], "face": "(10-14)", "cells_in_the_ending": 1, "outer_planes_before_relaxing": "RbErO, O at 0.5 Å, RbErO at 2.7 Å", "on_the_relaxed_bare_face": "each element's outermost atom lies at a depth of 0.0 Å for Rb, 0.3 Å for O and 0.5 Å for Er", "hse06_gap_eV": 5.09, "r2scan_rvv10_gap_without_spin_orbit_coupling_eV": 4.09, "spin_orbit_coupling_included": true, "bare_ionisation_energy_eV": 4.72, "bare_electron_affinity_eV": -0.37}, "film": {"formula": "Si2CN4", "space_group": "Aea2", "lattice_lengths_A": [5.447, 13.937, 4.835], "face": "(100)", "cells_in_the_ending": 1, "outer_planes_before_relaxing": "SiN, CN₂ at 0.7 Å, SiN at 1.3 Å, SiN at 2.8 Å", "on_the_relaxed_bare_face": "each element's outermost atom lies at a depth of 0.0 Å for N, 0.3 Å for C and 0.4 Å for Si", "note": "The lattice lengths are the unstrained crystal's, and the bare levels the strained film's.", "hse06_gap_eV": 5.77, "r2scan_rvv10_gap_without_spin_orbit_coupling_eV": 4.9, "spin_orbit_coupling_included": false, "bare_ionisation_energy_eV": 7.71, "bare_electron_affinity_eV": 1.95}, "fit": "3 cells of Si₂CN₄(100) on 4 of RbErO₂(10-14), with [013] along [4-40-1], in 103.8 Å² and 275 atoms; the film is strained by +4.5% and −1.7% in the plane and +0.0% along its normal", "values": {"valence_offset_eV": -0.51, "conduction_offset_eV": 0.17, "work_of_separation_J_per_m2": 1.34, "shortest_distance_across_A": 1.62, "interface_dipole_eV": 2.48, "alignment": "straddling (type I), with the lower conduction edge in RbErO₂ and the higher valence edge in RbErO₂"}, "standard_errors": {}, "definitions": {"valence_offset_eV": "The film's valence edge less the substrate's.", "conduction_offset_eV": "The film's conduction edge less the substrate's.", "work_of_separation_J_per_m2": "The energy to part the interface into two relaxed slabs, with the film still strained.", "shortest_distance_across_A": "The shortest distance between an atom of the substrate and one of the film.", "interface_dipole_eV": "How far joining raises the film's levels against the substrate's, from where a common vacuum level puts them."}, "search": ["the learned potential PET-MAD, with D3's dispersion, relaxed 32 placings, and has a work of separation of 1.43 J/m² for this one", "RbErO₂ ends, before relaxing and in one cell of its face, in RbErO, O at 0.5 Å, RbErO at 2.7 Å", "Si₂CN₄ ends, before relaxing and in one cell of its face, in SiN, CN₂ at 0.7 Å, SiN at 1.3 Å, SiN at 2.8 Å", "the potential has no spin, and was given Y in place of Er"], "other_endings": [], "bonding": "shortest distance across 1.62 Å (Si–O, the film's atom first); contacts within 1.17 times their covalent radii and 0.7 Å of both atoms' shortest: Si–O 1.9 per nm² at 1.62–1.63 Å, N–Er 3.9 per nm² at 2.48–2.89 Å, N–Rb 7.7 per nm² at 2.74–3.28 Å, C–Rb 2.9 per nm² at 3.06–3.21 Å, Si–Rb 3.9 per nm² at 3.41–3.79 Å", "structure": {"cell_A": [[6.85, 7.58, 0.0], [-6.85, 7.58, 0.0], [0.0, 0.0, 51.84]], "symbols": "O Rb Er O O Rb Er O O Rb Er O O Rb Er O O Rb Er O O Rb Er O O Rb Er O O Rb Er O O Rb Er O O Rb Er O O Rb Er O O Rb Er O O Rb Er O O Rb Er O O Rb Er O O Rb Er O O Rb Er O O Rb Er O O Rb Er O O Rb Er O O Rb Er O O Rb Er O O Rb Er O O Rb Er O O Rb Er O O Rb Er O O Rb Er O O Rb Er O O Rb Er O O Rb Er O O Rb Er O O Rb Er O N Si N C N Si N N Si N C N Si N N Si N C N Si N N Si N C N Si N N Si N C N Si N N Si N C N Si N N Si N C N Si N N Si N C N Si N N Si N C N Si N N Si N C N Si N N Si N C N Si N N Si N C N Si N N Si N C N Si N N Si N C N Si N N Si N C N Si N N Si N C N Si N N Si N C N Si N N Si N C N Si N N Si N C N Si N N Si N C N Si N N Si N C N Si N", "substrate_atoms": 128, "positions_from_the_learned_potential_A": [[3.42, 6.59, 7.11], [-1.7, 11.82, 6.8], [-1.71, 7.98, 7.38], [-0.0, 9.55, 7.49], [-1.71, 8.16, 9.56], [3.43, 5.8, 9.77], [-3.43, 9.7, 9.77], [-1.71, 11.16, 10.05], [-3.42, 9.73, 12.12], [5.14, 7.42, 12.37], [-1.71, 11.21, 12.37], [-0.0, 12.69, 12.62], [-1.71, 11.28, 14.65], [-3.42, 8.97, 14.9], [3.42, 5.18, 14.9], [5.14, 6.66, 15.15], [3.42, 5.25, 17.18], [-1.71, 10.52, 17.43], [5.14, 6.73, 17.43], [-0.0, 8.21, 17.68], [5.14, 6.8, 19.71], [3.42, 4.49, 19.96], [-3.42, 8.28, 19.96], [-1.71, 9.76, 20.21], [-3.39, 8.33, 22.29], [5.16, 6.1, 22.44], [-1.72, 9.83, 22.4], [-0.05, 11.19, 22.92], [-2.05, 10.28, 26.03], [-3.48, 7.64, 25.37], [3.43, 4.21, 25.1], [-1.57, 12.94, 24.86], [-0.0, 6.59, 7.11], [1.72, 4.24, 6.8], [-5.14, 7.98, 7.38], [-3.43, 9.55, 7.49], [-5.14, 8.16, 9.56], [0.0, 5.8, 9.77], [-0.0, 2.12, 9.77], [1.71, 3.58, 10.05], [0.0, 2.15, 12.12], [1.71, 7.42, 12.37], [1.71, 3.63, 12.37], [3.42, 5.11, 12.62], [1.71, 3.7, 14.65], [0.0, 1.39, 14.9], [0.0, 5.18, 14.9], [1.71, 6.66, 15.15], [0.0, 5.25, 17.18], [1.71, 2.94, 17.43], [1.71, 6.73, 17.43], [-3.42, 8.21, 17.68], [1.71, 6.8, 19.71], [0.0, 4.49, 19.96], [0.0, 0.7, 19.96], [1.71, 2.18, 20.21], [0.04, 0.78, 22.26], [1.69, 6.14, 22.63], [1.72, 2.24, 22.59], [-3.36, 11.3, 22.85], [1.75, 2.43, 24.84], [0.07, 0.1, 25.52], [0.08, 3.77, 25.08], [1.6, 5.36, 25.21], [-0.0, 14.17, 7.11], [1.72, 11.82, 6.8], [1.71, 7.98, 7.38], [3.42, 9.55, 7.49], [1.71, 8.16, 9.56], [0.0, 13.38, 9.77], [-0.0, 9.7, 9.77], [1.71, 11.16, 10.05], [0.0, 9.73, 12.12], [-5.14, 7.42, 12.37], [1.71, 11.21, 12.37], [-3.42, 5.11, 12.62], [1.71, 11.28, 14.65], [0.0, 8.97, 14.9], [0.0, 12.76, 14.9], [-5.14, 6.66, 15.15], [0.0, 12.83, 17.18], [1.71, 10.52, 17.43], [-5.14, 6.73, 17.43], [3.42, 8.21, 17.68], [-5.14, 6.8, 19.71], [0.0, 12.06, 19.96], [0.0, 8.28, 19.96], [1.71, 9.76, 20.21], [-0.07, 8.32, 22.22], [-5.18, 6.01, 22.67], [1.69, 9.73, 22.64], [3.4, 11.29, 22.87], [1.66, 9.79, 24.87], [0.66, 7.2, 27.04], [0.01, 11.48, 25.2], [1.74, 12.73, 25.28], [-3.43, 6.59, 7.11], [-1.7, 4.24, 6.8], [5.14, 7.98, 7.38], [-0.0, 1.97, 7.49], [5.14, 8.16, 9.56], [-3.42, 5.8, 9.77], [3.42, 9.7, 9.77], [-1.71, 3.58, 10.05], [3.42, 9.73, 12.12], [-1.71, 7.42, 12.37], [-1.71, 3.63, 12.37], [-0.0, 5.11, 12.62], [-1.71, 3.7, 14.65], [3.42, 8.97, 14.9], [-3.42, 5.18, 14.9], [-1.71, 6.66, 15.15], [-3.42, 5.25, 17.18], [-1.71, 2.94, 17.43], [-1.71, 6.73, 17.43], [-0.0, 0.63, 17.68], [-1.71, 6.8, 19.71], [-3.42, 4.49, 19.96], [3.42, 8.28, 19.96], [-1.71, 2.18, 20.21], [3.43, 8.33, 22.25], [-1.68, 6.13, 22.87], [-1.71, 2.25, 22.55], [0.01, 3.79, 22.82], [-1.63, 2.34, 24.73], [3.62, 7.74, 25.53], [3.32, 11.18, 25.17], [-1.85, 5.08, 26.04], [3.43, 8.07, 45.04], [3.14, 9.61, 44.65], [1.67, 10.36, 44.86], [0.47, 10.08, 44.77], [6.15, 7.37, 44.7], [4.55, 7.28, 44.09], [-2.59, 3.03, 43.84], [4.57, 8.06, 42.5], [-1.94, 2.19, 42.42], [-0.26, 2.43, 42.34], [0.88, 7.43, 41.94], [2.02, 7.44, 41.57], [3.69, 7.24, 41.26], [4.1, 10.59, 41.11], [4.07, 8.06, 39.77], [3.68, 9.77, 39.63], [2.07, 10.2, 39.31], [0.91, 9.95, 39.1], [-0.25, 14.79, 38.89], [4.95, 7.2, 38.54], [-2.26, 2.97, 38.38], [4.59, 8.02, 37.06], [-1.9, 2.15, 36.91], [-0.24, 2.16, 36.57], [0.91, 7.42, 36.35], [2.07, 7.67, 36.13], [3.69, 7.24, 35.82], [4.07, 10.58, 35.67], [4.07, 8.06, 34.33], [3.68, 9.77, 34.18], [2.07, 10.2, 33.87], [0.91, 9.95, 33.65], [-0.25, 14.79, 33.44], [4.95, 7.2, 33.09], [-2.26, 2.97, 32.94], [4.6, 8.06, 31.65], [-1.87, 2.17, 31.47], [-0.22, 2.3, 31.14], [0.9, 7.23, 31.01], [2.1, 7.11, 30.91], [3.69, 7.24, 30.48], [4.11, 10.53, 30.21], [4.11, 7.97, 28.96], [3.63, 9.67, 28.76], [1.89, 9.5, 28.8], [0.88, 9.94, 28.3], [-0.18, 14.36, 28.36], [5.01, 6.54, 28.49], [4.05, 10.58, 27.43], [-3.42, 10.6, 45.04], [3.14, 4.55, 44.65], [1.67, 5.31, 44.86], [0.47, 5.02, 44.77], [-0.7, 9.89, 44.7], [-2.3, 9.81, 44.09], [4.26, 5.55, 43.84], [-2.28, 10.58, 42.5], [-1.94, 12.3, 42.42], [-0.26, 12.54, 42.34], [0.88, 2.38, 41.94], [2.02, 2.39, 41.57], [-3.16, 9.76, 41.26], [4.1, 5.54, 41.11], [-2.78, 10.59, 39.77], [3.68, 4.71, 39.63], [2.07, 5.14, 39.31], [0.91, 4.9, 39.1], [-0.25, 9.74, 38.89], [-1.9, 9.73, 38.54], [4.59, 5.5, 38.38], [-2.26, 10.55, 37.06], [-1.9, 12.25, 36.91], [-0.24, 12.27, 36.57], [0.91, 2.37, 36.35], [2.07, 2.62, 36.13], [-3.16, 9.76, 35.82], [4.07, 5.53, 35.67], [-2.78, 10.59, 34.33], [3.68, 4.71, 34.18], [2.07, 5.14, 33.87], [0.91, 4.9, 33.65], [-0.25, 9.74, 33.44], [-1.9, 9.73, 33.09], [4.59, 5.5, 32.94], [-2.2, 10.56, 31.57], [-1.75, 12.25, 31.49], [-0.09, 12.4, 31.28], [0.96, 2.29, 30.95], [-4.71, 9.92, 30.76], [-3.1, 9.69, 30.34], [4.36, 5.6, 30.09], [-2.77, 10.51, 28.83], [3.58, 4.57, 28.74], [1.86, 4.69, 28.9], [0.83, 4.36, 28.37], [-0.14, 10.31, 27.75], [-1.82, 9.71, 27.54], [4.19, 5.49, 27.48], [-3.42, 5.55, 45.04], [-3.71, 7.08, 44.65], [-5.18, 7.84, 44.86], [-6.37, 7.55, 44.77], [-0.7, 4.84, 44.7], [-2.3, 4.75, 44.09], [-2.59, 8.08, 43.84], [-2.28, 5.53, 42.5], [-1.94, 7.25, 42.42], [-0.26, 7.48, 42.34], [0.88, 12.48, 41.94], [2.02, 12.49, 41.57], [-3.16, 4.71, 41.26], [-2.75, 8.07, 41.11], [-2.78, 5.53, 39.77], [-3.17, 7.24, 39.63], [-4.78, 7.67, 39.31], [-5.94, 7.42, 39.1], [-0.25, 4.68, 38.89], [-1.9, 4.67, 38.54], [-2.26, 8.02, 38.38], [-2.26, 5.5, 37.06], [-1.9, 7.2, 36.91], [-0.24, 7.22, 36.57], [0.91, 12.48, 36.35], [2.07, 12.72, 36.13], [-3.16, 4.71, 35.82], [-2.78, 8.06, 35.67], [-2.78, 5.53, 34.33], [-3.17, 7.24, 34.18], [-4.78, 7.67, 33.87], [-5.94, 7.42, 33.65], [-0.25, 4.68, 33.44], [-1.9, 4.67, 33.09], [-2.26, 8.02, 32.94], [-2.27, 5.48, 31.6], [-1.93, 7.19, 31.48], [-0.28, 7.36, 31.09], [1.03, 12.41, 30.84], [2.14, 12.48, 30.39], [-3.03, 4.67, 30.26], [-2.81, 7.97, 30.24], [-2.5, 5.5, 28.82], [-2.9, 7.2, 28.68], [-4.65, 7.23, 28.27], [-5.82, 6.98, 28.39], [-0.2, 4.06, 27.8], [-1.92, 4.44, 27.54], [-1.99, 8.07, 27.61]], "relaxed_positions_A": [[3.42, 6.59, 7.11], [-1.7, 11.82, 6.8], [-1.71, 7.98, 7.38], [-0.0, 9.55, 7.49], [-1.71, 8.16, 9.56], [3.43, 5.8, 9.77], [-3.43, 9.7, 9.77], [-1.71, 11.16, 10.05], [-3.42, 9.73, 12.12], [5.14, 7.42, 12.37], [-1.71, 11.21, 12.37], [0.0, 12.69, 12.62], [-1.71, 11.28, 14.65], [-3.42, 8.97, 14.9], [3.42, 5.18, 14.9], [5.14, 6.66, 15.15], [3.42, 5.25, 17.18], [-1.71, 10.52, 17.43], [5.14, 6.73, 17.43], [0.0, 8.21, 17.68], [5.14, 6.8, 19.71], [3.42, 4.49, 19.96], [-3.42, 8.28, 19.96], [-1.71, 9.76, 20.21], [-3.39, 8.35, 22.26], [5.15, 6.09, 22.39], [-1.71, 9.81, 22.34], [-0.05, 11.18, 22.86], [-2.05, 10.25, 25.94], [-3.52, 7.63, 25.26], [3.43, 4.15, 24.99], [-1.59, 12.87, 24.79], [-0.0, 6.59, 7.11], [1.72, 4.24, 6.8], [-5.14, 7.98, 7.38], [-3.43, 9.55, 7.49], [-5.14, 8.16, 9.56], [0.0, 5.8, 9.77], [-0.0, 2.12, 9.77], [1.71, 3.58, 10.05], [0.0, 2.15, 12.12], [1.71, 7.42, 12.37], [1.71, 3.63, 12.37], [3.42, 5.11, 12.62], [1.71, 3.7, 14.65], [0.0, 1.39, 14.9], [0.0, 5.18, 14.9], [1.71, 6.66, 15.15], [0.0, 5.25, 17.18], [1.71, 2.94, 17.43], [1.71, 6.73, 17.43], [-3.42, 8.21, 17.68], [1.71, 6.8, 19.71], [0.0, 4.49, 19.96], [0.0, 0.7, 19.96], [1.71, 2.18, 20.21], [0.03, 0.79, 22.24], [1.7, 6.15, 22.58], [1.73, 2.23, 22.53], [-3.36, 11.26, 22.82], [1.73, 2.4, 24.77], [-0.01, 0.07, 25.33], [0.09, 3.73, 24.95], [1.62, 5.29, 25.16], [-0.0, 14.17, 7.11], [1.72, 11.82, 6.8], [1.71, 7.98, 7.38], [3.42, 9.55, 7.49], [1.71, 8.16, 9.56], [0.0, 13.38, 9.77], [-0.0, 9.7, 9.77], [1.71, 11.16, 10.05], [0.0, 9.73, 12.12], [-5.14, 7.42, 12.37], [1.71, 11.21, 12.37], [-3.42, 5.11, 12.62], [1.71, 11.28, 14.65], [0.0, 8.97, 14.9], [0.0, 12.76, 14.9], [-5.14, 6.66, 15.15], [0.0, 12.83, 17.18], [1.71, 10.52, 17.43], [-5.14, 6.73, 17.43], [3.42, 8.21, 17.68], [-5.14, 6.8, 19.71], [0.0, 12.06, 19.96], [0.0, 8.28, 19.96], [1.71, 9.76, 20.21], [-0.06, 8.34, 22.19], [-5.17, 6.02, 22.57], [1.69, 9.75, 22.55], [3.4, 11.28, 22.82], [1.67, 9.82, 24.78], [0.6, 7.04, 27.01], [0.02, 11.46, 25.06], [1.72, 12.7, 25.18], [-3.43, 6.59, 7.11], [-1.7, 4.24, 6.8], [5.14, 7.98, 7.38], [-0.0, 1.97, 7.49], [5.14, 8.16, 9.56], [-3.42, 5.8, 9.77], [3.42, 9.7, 9.77], [-1.71, 3.58, 10.05], [3.42, 9.73, 12.12], [-1.71, 7.42, 12.37], [-1.71, 3.63, 12.37], [0.0, 5.11, 12.62], [-1.71, 3.7, 14.65], [3.42, 8.97, 14.9], [-3.42, 5.18, 14.9], [-1.71, 6.66, 15.15], [-3.42, 5.25, 17.18], [-1.71, 2.94, 17.43], [-1.71, 6.73, 17.43], [0.0, 0.63, 17.68], [-1.71, 6.8, 19.71], [-3.42, 4.49, 19.96], [3.42, 8.28, 19.96], [-1.71, 2.18, 20.21], [3.43, 8.35, 22.24], [-1.68, 6.12, 22.74], [-1.72, 2.23, 22.5], [0.02, 3.76, 22.78], [-1.64, 2.34, 24.67], [3.48, 7.73, 25.4], [3.31, 11.18, 25.05], [-1.83, 5.04, 25.96], [3.41, 8.05, 44.96], [3.12, 9.58, 44.58], [1.65, 10.34, 44.78], [0.46, 10.05, 44.7], [6.14, 7.34, 44.62], [4.53, 7.25, 44.01], [-2.61, 3.0, 43.76], [4.55, 8.03, 42.42], [-1.96, 2.17, 42.34], [-0.28, 2.4, 42.26], [0.86, 7.41, 41.87], [2.0, 7.42, 41.5], [3.67, 7.21, 41.18], [4.08, 10.57, 41.03], [4.05, 8.04, 39.7], [3.66, 9.74, 39.55], [2.05, 10.17, 39.24], [0.89, 9.93, 39.02], [-0.27, 14.76, 38.81], [4.93, 7.17, 38.46], [-2.28, 2.95, 38.31], [4.58, 8.0, 36.99], [-1.92, 2.12, 36.83], [-0.26, 2.14, 36.5], [0.9, 7.4, 36.28], [2.06, 7.65, 36.05], [3.67, 7.21, 35.74], [4.05, 10.56, 35.6], [4.05, 8.04, 34.25], [3.66, 9.74, 34.1], [2.05, 10.17, 33.79], [0.89, 9.93, 33.57], [-0.27, 14.76, 33.36], [4.93, 7.17, 33.01], [-2.28, 2.95, 32.86], [4.6, 8.03, 31.57], [-1.87, 2.14, 31.39], [-0.21, 2.29, 31.14], [0.91, 7.2, 30.96], [2.1, 7.05, 30.86], [3.68, 7.2, 30.39], [4.13, 10.5, 30.12], [4.11, 7.94, 28.88], [3.62, 9.64, 28.67], [1.88, 9.46, 28.76], [0.88, 9.88, 28.24], [-0.18, 14.37, 28.28], [5.01, 6.52, 28.38], [4.01, 10.55, 27.35], [-3.44, 10.57, 44.96], [3.12, 4.53, 44.58], [1.65, 5.28, 44.78], [0.46, 5.0, 44.7], [-0.71, 9.87, 44.62], [-2.32, 9.78, 44.01], [4.24, 5.53, 43.76], [-2.29, 10.56, 42.42], [-1.96, 12.28, 42.34], [-0.28, 12.51, 42.26], [0.86, 2.35, 41.87], [2.0, 2.36, 41.5], [-3.18, 9.74, 41.18], [4.08, 5.51, 41.03], [-2.8, 10.56, 39.7], [3.66, 4.69, 39.55], [2.05, 5.12, 39.24], [0.89, 4.87, 39.02], [-0.27, 9.71, 38.81], [-1.92, 9.7, 38.46], [4.57, 5.47, 38.31], [-2.27, 10.52, 36.99], [-1.92, 12.23, 36.83], [-0.26, 12.24, 36.5], [0.9, 2.34, 36.28], [2.06, 2.59, 36.05], [-3.18, 9.74, 35.74], [4.05, 5.5, 35.6], [-2.8, 10.56, 34.25], [3.66, 4.69, 34.1], [2.05, 5.12, 33.79], [0.89, 4.87, 33.57], [-0.27, 9.71, 33.36], [-1.92, 9.7, 33.01], [4.57, 5.47, 32.86], [-2.21, 10.54, 31.5], [-1.76, 12.23, 31.4], [-0.1, 12.38, 31.23], [0.96, 2.25, 30.89], [-4.71, 9.84, 30.67], [-3.09, 9.66, 30.24], [4.35, 5.56, 30.02], [-2.77, 10.48, 28.74], [3.57, 4.54, 28.63], [1.87, 4.62, 28.82], [0.82, 4.28, 28.31], [-0.15, 10.25, 27.69], [-1.81, 9.69, 27.44], [4.19, 5.47, 27.4], [-3.44, 5.52, 44.96], [-3.73, 7.05, 44.58], [-5.2, 7.81, 44.78], [-6.39, 7.53, 44.7], [-0.71, 4.82, 44.62], [-2.32, 4.73, 44.01], [-2.61, 8.05, 43.76], [-2.29, 5.5, 42.42], [-1.96, 7.22, 42.34], [-0.28, 7.46, 42.26], [0.86, 12.46, 41.87], [2.0, 12.47, 41.5], [-3.18, 4.69, 41.18], [-2.76, 8.04, 41.03], [-2.8, 5.51, 39.7], [-3.19, 7.22, 39.55], [-4.8, 7.65, 39.24], [-5.96, 7.4, 39.02], [-0.27, 4.66, 38.81], [-1.92, 4.65, 38.46], [-2.28, 8.0, 38.31], [-2.27, 5.47, 36.99], [-1.92, 7.17, 36.83], [-0.26, 7.19, 36.5], [0.9, 12.45, 36.28], [2.06, 12.7, 36.05], [-3.18, 4.69, 35.74], [-2.8, 8.03, 35.6], [-2.8, 5.51, 34.25], [-3.19, 7.22, 34.1], [-4.8, 7.65, 33.79], [-5.96, 7.4, 33.57], [-0.27, 4.66, 33.36], [-1.92, 4.65, 33.01], [-2.28, 8.0, 32.86], [-2.27, 5.46, 31.52], [-1.93, 7.16, 31.39], [-0.27, 7.36, 31.06], [1.02, 12.39, 30.78], [2.14, 12.44, 30.34], [-3.02, 4.64, 30.17], [-2.79, 7.95, 30.15], [-2.5, 5.47, 28.74], [-2.9, 7.17, 28.58], [-4.64, 7.21, 28.2], [-5.82, 6.97, 28.29], [-0.23, 3.99, 27.78], [-1.93, 4.39, 27.45], [-2.0, 8.04, 27.51]], "largest_force_eV_per_A": 0.067}, "notes_on_the_results": {"warnings": ["The joined cell has rearranged, moving an atom of Rb in RbErO₂ by 2.1 Å, and another search could end elsewhere."]}, "run_times": ["structure search with the learned potential PET-MAD and D3 (275 atoms): 1,073 s on 16 vCPUs (AMD EPYC).", "r²SCAN+rVV10 potentials and edges of a bulk crystal in our DFT code, 2 runs (4 to 14 atoms): 5 s each on 16 vCPUs (AMD EPYC).", "HSE06 band edges of a bulk crystal in our DFT code (4 atoms): 30 s on 16 vCPUs (Intel Xeon).", "HSE06 band edges of a bulk crystal in our DFT code (14 atoms): 16 s on 16 vCPUs (AMD EPYC).", "r²SCAN+rVV10 relaxation of a slab in our DFT code, 3 runs (128 to 275 atoms): 106 to 1,249 s each on 16 vCPUs (AMD EPYC, Intel Xeon).", "r²SCAN+rVV10 single point of a slab in our DFT code, 3 runs (128 to 275 atoms): 42 to 150 s each on 16 vCPUs (AMD EPYC)."]}